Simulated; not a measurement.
{"formula": "ZrPd4Pt", "space_group": "Cmmm", "property": "orbital make-up of the electronic states", "method": {"name": "r²SCAN, with Löwdin's projections of the states", "program": "our DFT code", "known_error": "In our tests on 61 crystals, our DFT code and VASP agreed within 0.05 eV on a centre and 1 point on a share nine times in ten, but another choice of orbitals often changes a share by 10 to 60% of itself, and typically moves a centre by 0.1 eV, or by 0.3 for an early metal's d and 0.7 for a metal's p."}, "notes": ["Our DFT code projects the states on free atoms' orbitals, made orthogonal by Löwdin's method, and our own script averages over energy, so counts and shares are approximate.", "A shell's centre is the mean energy of the middle 80% of its filled states, over all its element's atoms, and its marks are the means around their 10% and 90% points. Its count includes its share of the bonds, so a formally empty shell has one too.", "Energies are from the Fermi level, and states are counted down to −12 eV, or −17 for Zr 4d. A shell may have gaps between its marks, so its centre is a mean and needn't be a level. Weight in a distant band can pull a mark far out, and the centre too.", "Densities of states are of both spins, and are converged to about 5%, except beside narrow peaks and in dips. Those at the Fermi level are averaged over about 0.1 eV, so beside a steep edge they take in its tail.", "The rest of the states lies in shells that aren't named, such as most elements' outer s, or in no orbital, as between the atoms. Most metals' empty p shells aren't projected on, so their neighbours' counts and shares take in part of that weight.", "These states are calculated without spin–orbit coupling, which would split Pt 5d."], "values": {"filled_shells": {"Zr 4d": {"electrons_per_atom": 2.7, "centre_eV": -3.41, "lower_mark_eV": -5.5, "upper_mark_eV": -1.1}, "Pd 4d": {"electrons_per_atom": 9.3, "centre_eV": -2.82, "lower_mark_eV": -4.8, "upper_mark_eV": -0.9}, "Pt 5d": {"electrons_per_atom": 9.0, "centre_eV": -3.48, "lower_mark_eV": -5.2, "upper_mark_eV": -1.1}}, "states_at_the_fermi_level_per_eV_per_atom": 0.39, "mean_states_per_eV_per_atom_in_ranges_from_the_fermi_level": {"−1.5 to 0 eV": 1.08, "−0.3 to 0 eV": 0.59, "0 to 0.3 eV": 0.39, "0 to 1.5 eV": 0.39}, "shares_at_the_fermi_level_percent": {"Pd 4d": 50, "Pt 5d": 14, "Zr 4d": 13, "the rest": 22}, "states_at_the_fermi_level_per_eV_per_atom_of_its_element": {"Zr 4d": 0.3, "Pd 4d": 0.3, "Pt 5d": 0.34}}, "structure": {"cell": {"a": 3.995, "b": 11.786, "c": 4.018}, "sites": [["Zr", "2a", 0, 0, 0], ["Pd", "4i", 0, 0.3356, 0], ["Pd", "4j", 0, 0.1678, 0.5], ["Pt", "2c", 0.5, 0, 0.5]], "relaxed_in": "r²SCAN", "starting_structure": "a guess, made by putting other elements into another crystal's structure, and relaxing or resizing it with learned potentials"}, "ground_state": {"method": "r²SCAN", "program": "our DFT code", "energy_above_hull_meV_per_atom": 0, "magnetic_order": "none"}, "notes_on_the_results": {"notes": ["Within 1.5 eV of the Fermi level the density of states, per eV and atom and averaged over about 0.1 eV, is highest (1.72) at the lower end of that range. Within 1.5 eV of the Fermi level it is lowest (0.24) at +1.10 eV."]}, "run_times": {"this_property": ["Our DFT code, r²SCAN single point with density of states (6 atoms, 9×9×9 k-mesh, 4,624-point k-mesh for the density of states): 20 s on 16 vCPUs (AMD EPYC)."]}}